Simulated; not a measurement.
{"title": "Ordered monolayers of R–Si(OH)₃ (R = butyl) on α-cristobalite SiO₂(101) with 4.9 single silanols per nm²", "method": "Plane-wave PAW DFT in VASP 6.6.1, at 0 K with no vibrations. rev-vdW-DF2 relaxed the structures, and r²SCAN+rVV10, optB88-vdW and BEEF-vdW are single points on those. The three vdW-DFs use VASP's recommended PAW datasets at 500 eV, and r²SCAN+rVV10 harder ones at 600 eV. The single points have real-space projectors, a dipole correction and on a metal a finer mesh of k-points than the relaxations. Smearing is Gaussian, of 0.15 eV on a metal and otherwise 0.03, and energies are extrapolated to none. At each density, rigid molecules with extended chains were packed from random starts, the learned potential PET-MAD-S with D3 relaxed and varied the best of those, and DFT relaxed the lowest few. The free molecule is the lowest of up to four conformers, with its chain extended.", "known_errors": "This kind of calculation missed our marks against measured monolayers, each of which was compared at its measured density, or else at the one with the lowest energy per molecule. For 33 layers the change of work function was off by 0.5 to 0.6 eV (69 to 87%, by the functional), mostly too negative, which is about as poor as guessing one value. Only 8 of those were measured from a clean face, and there rev-vdW-DF2 was off by 0.4 eV (56%). The tilts of 22 were off by 23° (109%), mostly too large. The thicknesses of 13 were off by 18%, and the densities of 18 by 19%, both mostly too small. The energies are unchecked. A second, harder search of 55 random layers found a packing over 0.1 eV lower for 3 of them, by up to 0.3 eV (16%). It moved their changes of work function, which depend strongly on the packing, by about 0.14 eV (12%) on average, and by up to 1.6 eV. Finer k-points moved 16 layers' energies by at most 0.02 eV (0.3% on average). The layer is a perfect crystal with at most three molecules in its cell, on a flat face. So small a cell can space the heads unevenly, which overstates a layer's crowding. A real layer has disordered chains, domains and pinholes, and may rebuild the face, as thiolates do on Cu, Ag and Au by binding adatoms. The search started from the stated form of the head, with acidic protons free to move, so another form may be lower. No barrier to forming the layer, or to its falling apart, was calculated. The energies leave out the entropy that a gas loses on binding, and any solvent, so they don't by themselves say which density forms. Its silanols aren't condensed with each other, as a real silane layer's partly are.", "face": {"name": "α-cristobalite SiO₂(101) with 4.9 single silanols per nm²", "made": "The slab was cut from the bulk crystal, with two sheets of tetrahedra. Its lowest layers are held at the bulk's places, and their cut bonds are capped with H. Its top was annealed with the learned potential PET-MAD-S 1.6, and r²SCAN+rVV10 then chose among several forms. It keeps the lattice constants of r²SCAN+rVV10, and was relaxed again in each layer's own cell."}, "molecule": {"formula": "C₄H₁₂O₃Si", "smiles": "O[Si](O)(O)CCCC", "R": "butyl"}, "equation": "O–H* + R–Si(OH)₃ → O–Si(OH)₂R* + H₂O", "notation": "* marks what is on the face, and a negative energy is downhill from the clean face and the gas. A tilt is from the face's normal, and the thickness runs from the clean face's highest atom to each molecule's highest, both other than H, and is averaged over the cell's molecules. The change of work function is that of the vacuum level over the face, against that under the slab. It leaves out band bending.", "layers": [{"molecules_per_nm²": 4.9, "area_per_molecule_Å²": 20.4, "molecules_in_the_cell": 2, "k_points": "4×2", "energy_of_the_equation_per_molecule_eV": {"rev-vdW-DF2": -0.96, "r²SCAN+rVV10": -1.0, "optB88-vdW": -1.21, "BEEF-vdW": -0.73}, "energy_per_area_in_rev-vdW-DF2_eV_per_nm²": -4.7, "change_of_work_function_eV": {"rev-vdW-DF2": -0.16, "r²SCAN+rVV10": -0.13, "optB88-vdW": -0.16, "BEEF-vdW": -0.17}, "tilt_of_each_tail_degrees": [16, 11], "thickness_Å": 6.7, "gauche_bonds_within_the_cell's_tails": 0, "each_molecule's_bonds_to_the_face_Å": ["Si–O 1.69", "Si–O 1.68"], "packings_relaxed_with_the_potential": 80, "DFT's_other_packings_above_it_eV_per_molecule": [0.09, 0.13]}, {"molecules_per_nm²": 2.45, "area_per_molecule_Å²": 40.8, "molecules_in_the_cell": 1, "k_points": "4×2", "energy_of_the_equation_per_molecule_eV": {"rev-vdW-DF2": -1.08, "r²SCAN+rVV10": -1.12, "optB88-vdW": -1.3, "BEEF-vdW": -0.9}, "energy_per_area_in_rev-vdW-DF2_eV_per_nm²": -2.7, "change_of_work_function_eV": {"rev-vdW-DF2": -0.03, "r²SCAN+rVV10": -0.01, "optB88-vdW": -0.03, "BEEF-vdW": -0.04}, "tilt_of_each_tail_degrees": [72], "thickness_Å": 3.7, "gauche_bonds_within_the_cell's_tails": 0, "each_molecule's_bonds_to_the_face_Å": ["Si–O 1.66"], "packings_relaxed_with_the_potential": 69, "DFT's_other_packings_above_it_eV_per_molecule": [0.07, 0.14]}], "between_the_densities": {"molecules_per_nm²_with_the_lowest_energy_per_molecule": {"rev-vdW-DF2": 2.45, "r²SCAN+rVV10": 2.45, "optB88-vdW": 2.45, "BEEF-vdW": 2.45}, "one_density_is_within_0.05_eV_of_the_lowest_in_every_method": true, "energy_of_each_added_molecule_eV": {"from 2.45 to 4.90 per nm²": {"rev-vdW-DF2": -0.8, "r²SCAN+rVV10": -0.9, "optB88-vdW": -1.1, "BEEF-vdW": -0.6}}, "note": "An added molecule's energy is a small difference between two layers, which magnifies their errors several times."}, "structure_of_one_layer": {"molecules_per_nm²": 4.9, "cell_Å": [[3.727, -3.173, 0.0], [5.402, 6.346, 0.0], [0.0, 0.0, 36.0]], "atoms_Å": ["O 5.86 1.10 2.33 held", "Si 6.59 2.54 2.35 held", "H 7.08 2.81 1.00 held", "O 5.54 3.69 2.77 held", "Si 2.25 0.29 2.84 held", "H 1.73 0.18 1.47 held", "O 3.73 -0.36 2.90 held", "O 2.38 1.84 3.29 held", "Si 5.23 0.02 3.35 held", "O 7.81 2.58 3.41 held", "Si 5.38 4.89 3.86", "O 1.29 -0.49 3.90", "O 5.24 0.62 4.87", "O 5.20 4.26 5.34", "O 4.18 -1.12 6.57", "Si 4.82 0.36 6.42", "O 3.71 1.45 6.90", "Si 5.96 4.36 6.78", "O 7.44 3.71 6.71", "O 0.71 -0.44 7.28", "Si 3.47 -2.31 7.41", "O 6.13 0.51 7.39", "Si 3.64 2.75 7.88", "O 5.06 3.53 7.83", "O 3.26 -1.94 8.99", "O 3.38 2.36 9.45", "Si 3.73 -2.85 10.34", "O 2.89 -4.27 10.15", "O 5.34 -3.08 10.35", "C 3.20 -2.11 11.95", "C 3.54 -3.03 13.14", "C 3.04 -2.48 14.48", "C 3.36 -3.40 15.65", "H 3.39 -5.12 10.29", "H 5.83 -3.64 9.70", "H 3.66 -1.11 12.09", "H 2.11 -1.94 11.92", "H 3.09 -4.04 12.97", "H 4.63 -3.19 13.20", "H 1.95 -2.32 14.41", "H 3.49 -1.48 14.64", "H 3.00 -2.99 16.61", "H 2.90 -4.39 15.52", "H 4.45 -3.56 15.75", "Si 4.37 1.81 10.70", "O 4.76 0.25 10.46", "O 5.71 2.79 10.68", "C 3.48 2.09 12.30", "C 4.35 1.77 13.53", "C 3.64 2.08 14.85", "C 4.51 1.81 16.07", "H 5.59 -0.07 10.05", "H 6.61 2.43 10.44", "H 3.16 3.14 12.33", "H 2.56 1.48 12.31", "H 4.65 0.71 13.52", "H 5.29 2.36 13.48", "H 2.71 1.48 14.91", "H 3.32 3.14 14.84", "H 3.99 2.06 17.01", "H 4.80 0.75 16.12", "H 5.44 2.41 16.03"]}, "run_times": ["rev-vdW-DF2 relaxation of a molecule in VASP, with the learned potential PET-MAD-S choosing the steps, 2 runs (20 atoms): 282 to 337 s each on 32 vCPUs (AMD EPYC).", "single points of a molecule in VASP, in rev-vdW-DF2, optB88-vdW, BEEF-vdW (20 atoms): 287 s on 32 vCPUs (AMD EPYC).", "single points of a molecule in VASP, in r²SCAN+rVV10 (20 atoms): 212 s on 32 vCPUs (Intel Xeon).", "rev-vdW-DF2 relaxation of a molecule in VASP, with the learned potential PET-MAD-S choosing the steps (3 atoms): 206 s on 8 vCPUs (AMD EPYC).", "single points of a molecule in VASP, in rev-vdW-DF2, optB88-vdW, BEEF-vdW (3 atoms): 410 s on 8 vCPUs (AMD EPYC).", "single points of a molecule in VASP, in r²SCAN+rVV10 (3 atoms): 295 s on 8 vCPUs (AMD EPYC).", "search over packings with the learned potential PET-MAD-S and D3 (62 atoms): 607 s on 32 vCPUs (AMD EPYC).", "rev-vdW-DF2 relaxation in VASP, with the learned potential PET-MAD-S choosing the steps, 3 runs (62 atoms): 794 to 1,139 s each on 32 vCPUs (AMD EPYC, Intel Xeon).", "rev-vdW-DF2 relaxation in VASP, with the learned potential PET-MAD-S choosing the steps, 6 runs (28 to 45 atoms): 403 to 1,460 s each on 16 vCPUs (AMD EPYC).", "single points in VASP, in rev-vdW-DF2, optB88-vdW, BEEF-vdW (62 atoms): 623 s on 32 vCPUs (AMD EPYC).", "single points in VASP, in r²SCAN+rVV10, 3 runs (28 to 62 atoms): 471 to 575 s each on 32 vCPUs (AMD EPYC).", "single points in VASP, in rev-vdW-DF2, with spin (62 atoms): 374 s on 32 vCPUs (Intel Xeon).", "single points in VASP, in rev-vdW-DF2, optB88-vdW, BEEF-vdW, 2 runs (28 to 45 atoms): 486 to 554 s each on 16 vCPUs (AMD EPYC).", "search over packings with the learned potential PET-MAD-S and D3 (45 atoms): 354 s on 16 vCPUs (AMD EPYC).", "single points in VASP, in rev-vdW-DF2, with spin (45 atoms): 342 s on 16 vCPUs (AMD EPYC)."]}